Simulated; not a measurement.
{"material": "P6₃/mmc MoS₂(0001) on P2₁/c Sr₂B₂O₅(001)", "family": "junctions of semiconductors and insulators", "design": {"substrate": "Sr2B2O5", "film": "MoS2", "fit": 1}, "method": "One abrupt interface between two stoichiometric slabs in vacuum, at 0 K, with the film strained to the substrate. Indices are on the axes of each space group's standard setting. Each crystal was relaxed beforehand in r²SCAN+rVV10 in VASP. The learned potential PET-MAD ranked its faces and endings, and with D3 chose the arrangement, and but for magnetic metals and some other magnets set the film's thinning and inner displacements and each slab's far face, which DFT holds as they are. r²SCAN+rVV10 in our DFT code (PAW, 480 eV, dipole correction) relaxed up to 6 Å on each side of the interface, and the same atoms of each slab alone, for up to three pairs of endings. The values are those of the pair with the highest work of separation less the cost of its two cuts, which is the potential's less what the bare slabs gain in DFT. Band edges are those of the unstrained bulk crystals in HSE06, plus any spin–orbit shift from r²SCAN in VASP, lined up by the atoms' potentials in each slab's middle, and followed to the interface along any field there.", "check_against_measurements": {"summary": "The valence offsets were compared with published measurements on 103 pairs, whatever face was measured, and the conduction offsets on 40, many of them derived from measured gaps. They were 0.91 and 0.93 eV off (root mean square). Half of the valence offsets were within 0.38 eV, but 19 missed by over 1 eV, and the worst by 3.9 eV. Sorted afterwards, those with a face that is said to be made neutral by a partly filled plane, or with a warning of a field, did no better than predicting no change, and those with a gap of over 6 eV were about 1.2 eV off. The work and the dipole are unchecked. About a fifth of the library was added after this comparison: most of its magnets, ordered alloys and semimetals, every crystal of over 24 atoms, and those with Pr, Nd or a noble gas.", "properties": {"valence offset": {"bar": "missed, with a mean error in a change of 0.92 eV, against a bar of 0.35 and 1.76 for predicting no change", "least_change_taken_as_resolved": "0.95 eV"}, "conduction offset": {"bar": "missed, with a mean error in a change of 0.70 eV, against a bar of 0.35 and 1.42 for predicting no change", "least_change_taken_as_resolved": "0.95 eV"}}}, "warnings": ["Only those faces of Sr₂B₂O₅ that have small cells were tried, so it may have one of lower energy.", "Nothing tests how far the two crystals would react in time, or whether this interface could be grown. Other faces, endings or oxygen contents can give very different values."], "substrate": {"formula": "Sr2B2O5", "space_group": "P2_1/c", "lattice_lengths_A": [7.723, 5.335, 11.824], "face": "(001)", "cells_in_the_ending": 1, "outer_planes_before_relaxing": "SrO₂, SrO at 0.4 Å, B₂O at 1.0 Å, O₂ at 2.0 Å", "on_the_relaxed_bare_face": "each element's outermost atom lies at a depth of 0.0 Å for O, 0.3 Å for Sr and 0.9 Å for B", "hse06_gap_eV": 6.17, "r2scan_rvv10_gap_without_spin_orbit_coupling_eV": 4.93, "spin_orbit_coupling_included": true, "bare_ionisation_energy_eV": 6.19, "bare_electron_affinity_eV": 0.02}, "film": {"formula": "MoS2", "space_group": "P6_3/mmc", "lattice_lengths_A": [3.175, 3.175, 12.402], "face": "(0001)", "cells_in_the_ending": 1, "outer_planes_before_relaxing": "S, Mo at 1.6 Å", "on_the_relaxed_bare_face": "each element's outermost atom lies at a depth of 0.0 Å for S and 1.6 Å for Mo", "note": "The lattice lengths are the unstrained crystal's, and the bare levels the strained film's.", "hse06_gap_eV": 1.45, "r2scan_rvv10_gap_without_spin_orbit_coupling_eV": 1.01, "spin_orbit_coupling_included": true, "bare_ionisation_energy_eV": 5.59, "bare_electron_affinity_eV": 4.14}, "fit": "10 cells of MoS₂(0001) on 2 of Sr₂B₂O₅(001), with [1-100] along [010], in 82.4 Å² and 264 atoms; the film is strained by −2.7% and −3.0% in the plane and +1.9% along its normal", "values": {"valence_offset_eV": 0.9, "conduction_offset_eV": -3.82, "work_of_separation_J_per_m2": 0.38, "shortest_distance_across_A": 2.99, "interface_dipole_eV": 0.3, "alignment": "straddling (type I), with the lower conduction edge in MoS₂ and the higher valence edge in MoS₂"}, "standard_errors": {}, "definitions": {"valence_offset_eV": "The film's valence edge less the substrate's.", "conduction_offset_eV": "The film's conduction edge less the substrate's.", "work_of_separation_J_per_m2": "The energy to part the interface into two relaxed slabs, with the film still strained.", "shortest_distance_across_A": "The shortest distance between an atom of the substrate and one of the film.", "interface_dipole_eV": "How far joining raises the film's levels against the substrate's, from where a common vacuum level puts them."}, "search": ["the learned potential PET-MAD, with D3's dispersion, relaxed 32 placings, and has a work of separation of 0.47 J/m² for this one", "Sr₂B₂O₅ ends, before relaxing and in one cell of its face, in SrO₂, SrO at 0.4 Å, B₂O at 1.0 Å, O₂ at 2.0 Å", "MoS₂ ends, before relaxing and in one cell of its face, in S, Mo at 1.6 Å"], "other_endings": [], "bonding": "shortest distance across 2.99 Å (S–O, the film's atom first); contacts within 1.17 times their covalent radii and 0.7 Å of both atoms' shortest: S–Sr 6.1 per nm² at 3.12–3.49 Å", "structure": {"cell_A": [[5.335, 0.0, 0.0], [0.0, 15.445, 0.0], [0.0, 0.0, 60.48]], "symbols": "O Sr O O Sr B B O O O O B B Sr O O Sr O O Sr O O Sr B B O O O O B B Sr O O Sr O O Sr O O Sr B B O O O O B B Sr O O Sr O O Sr O O Sr B B O O O O B B Sr O O Sr O O Sr O O Sr B B O O O O B B Sr O O Sr O O Sr O O Sr B B O O O O B B Sr O O Sr O O Sr O O Sr B B O O O O B B Sr O O Sr O O Sr O O Sr B B O O O O B B Sr O O Sr O S Mo S S Mo S S Mo S S Mo S S Mo S S Mo S S Mo S S Mo S S Mo S S Mo S S Mo S S Mo S S Mo S S Mo S S Mo S S Mo S S Mo S S Mo S S Mo S S Mo S S Mo S S Mo S S Mo S S Mo S S Mo S S Mo S S Mo S S Mo S S Mo S S Mo S S Mo S S Mo S S Mo S S Mo S S Mo S S Mo S S Mo S S Mo S S Mo S S Mo S", "substrate_atoms": 144, "positions_from_the_learned_potential_A": [[4.66, 6.99, 7.1], [3.1, 1.36, 7.37], [4.44, 3.32, 7.56], [1.51, 3.15, 7.39], [2.91, 5.23, 7.62], [0.36, 3.57, 7.95], [0.14, 7.44, 8.07], [1.49, 7.33, 8.19], [4.73, 0.46, 9.08], [0.6, 4.43, 9.1], [3.78, 5.24, 9.93], [5.13, 5.14, 10.05], [4.94, 1.27, 10.22], [2.41, 7.31, 10.65], [3.79, 1.73, 10.78], [0.82, 1.46, 10.79], [2.19, 3.53, 10.99], [0.54, 5.65, 11.08], [3.18, 7.28, 13.0], [4.85, 1.72, 13.1], [3.49, 3.8, 13.25], [1.13, 3.5, 13.33], [5.09, 5.65, 13.43], [2.3, 3.96, 13.87], [2.42, 0.1, 14.0], [1.07, 0.01, 14.14], [3.22, 0.87, 14.92], [2.12, 4.72, 15.05], [4.26, 5.58, 15.84], [2.92, 5.49, 15.98], [3.04, 1.63, 16.11], [0.24, 7.67, 16.54], [4.2, 2.08, 16.65], [1.85, 1.79, 16.72], [0.48, 3.87, 16.88], [2.16, 6.03, 16.97], [4.83, 7.64, 18.91], [3.15, 2.08, 19.0], [4.52, 4.15, 19.15], [1.54, 3.86, 19.23], [2.91, 6.0, 19.33], [0.37, 4.31, 19.77], [0.25, 0.46, 19.9], [1.6, 0.37, 20.04], [4.78, 1.22, 20.82], [0.55, 5.08, 20.95], [3.74, 5.93, 21.74], [5.09, 5.84, 21.88], [4.96, 1.99, 22.01], [2.43, 0.3, 22.45], [3.8, 2.44, 22.55], [0.82, 2.15, 22.63], [2.19, 4.23, 22.78], [0.51, 6.38, 22.87], [3.19, 0.29, 24.78], [4.86, 2.43, 24.92], [3.49, 4.49, 25.06], [1.14, 4.24, 25.07], [5.09, 6.36, 25.26], [2.29, 4.68, 25.64], [2.45, 0.8, 25.81], [1.1, 0.71, 25.93], [3.26, 1.52, 26.75], [2.08, 5.46, 26.8], [4.2, 6.34, 27.66], [2.85, 6.23, 27.78], [3.02, 2.41, 27.88], [0.23, 0.76, 28.29], [4.18, 2.86, 28.41], [1.77, 2.64, 28.3], [0.46, 4.63, 28.61], [2.04, 6.73, 28.73], [4.66, 14.72, 7.1], [3.1, 9.08, 7.37], [4.44, 11.05, 7.56], [1.51, 10.87, 7.39], [2.91, 12.95, 7.62], [0.36, 11.29, 7.95], [0.14, 15.16, 8.07], [1.49, 15.05, 8.19], [4.73, 8.19, 9.08], [0.6, 12.16, 9.1], [3.78, 12.96, 9.93], [5.13, 12.86, 10.05], [4.94, 8.99, 10.22], [2.41, 15.03, 10.65], [3.79, 9.45, 10.78], [0.82, 9.18, 10.79], [2.19, 11.25, 10.99], [0.54, 13.37, 11.08], [3.18, 15.01, 13.0], [4.85, 9.44, 13.1], [3.49, 11.52, 13.25], [1.13, 11.23, 13.33], [5.09, 13.37, 13.43], [2.3, 11.68, 13.87], [2.42, 7.82, 14.0], [1.07, 7.73, 14.14], [3.22, 8.59, 14.92], [2.12, 12.44, 15.05], [4.26, 13.3, 15.84], [2.92, 13.21, 15.98], [3.04, 9.35, 16.11], [0.24, 15.39, 16.54], [4.2, 9.81, 16.65], [1.85, 9.52, 16.72], [0.48, 11.59, 16.88], [2.16, 13.75, 16.97], [4.83, 15.36, 18.91], [3.15, 9.8, 19.0], [4.52, 11.87, 19.15], [1.54, 11.58, 19.23], [2.91, 13.72, 19.33], [0.37, 12.04, 19.77], [0.25, 8.18, 19.9], [1.6, 8.09, 20.04], [4.78, 8.95, 20.82], [0.55, 12.8, 20.95], [3.74, 13.66, 21.74], [5.09, 13.57, 21.88], [4.96, 9.71, 22.01], [2.43, 8.02, 22.45], [3.8, 10.16, 22.55], [0.82, 9.87, 22.63], [2.19, 11.95, 22.78], [0.51, 14.11, 22.87], [3.18, 8.0, 24.78], [4.86, 10.13, 24.92], [3.49, 12.21, 25.05], [1.13, 11.95, 25.07], [5.08, 14.09, 25.25], [2.29, 12.4, 25.63], [2.45, 8.51, 25.82], [1.1, 8.42, 25.95], [3.27, 9.22, 26.75], [2.07, 13.21, 26.77], [4.17, 14.08, 27.65], [2.82, 13.98, 27.76], [3.04, 10.11, 27.88], [0.26, 8.46, 28.34], [4.2, 10.56, 28.4], [1.79, 10.35, 28.3], [0.45, 12.33, 28.51], [2.0, 14.47, 28.7], [3.97, 12.69, 53.38], [3.08, 11.14, 51.79], [3.97, 12.69, 50.21], [3.08, 11.14, 47.17], [3.97, 12.69, 45.59], [3.08, 11.14, 44.0], [3.97, 12.69, 40.86], [3.09, 11.14, 39.27], [3.97, 12.69, 37.69], [3.07, 11.12, 34.69], [3.95, 12.67, 33.11], [3.07, 11.15, 31.5], [3.97, 0.33, 53.38], [3.08, 14.23, 51.79], [3.97, 0.33, 50.21], [3.08, 14.23, 47.17], [3.97, 0.33, 45.59], [3.08, 14.23, 44.0], [3.97, 0.33, 40.86], [3.09, 14.23, 39.27], [3.97, 0.33, 37.69], [3.08, 14.22, 34.7], [3.95, 0.32, 33.1], [3.09, 14.22, 31.52], [1.3, 14.23, 53.38], [0.41, 12.68, 51.79], [1.3, 14.23, 50.21], [0.41, 12.69, 47.17], [1.3, 14.23, 45.59], [0.41, 12.69, 44.0], [1.31, 14.23, 40.86], [0.42, 12.69, 39.27], [1.31, 14.23, 37.69], [0.41, 12.67, 34.68], [1.31, 14.23, 33.1], [0.4, 12.68, 31.55], [3.97, 3.42, 53.38], [3.08, 1.87, 51.79], [3.97, 3.42, 50.21], [3.08, 1.88, 47.17], [3.97, 3.42, 45.59], [3.08, 1.88, 44.0], [3.97, 3.42, 40.86], [3.09, 1.87, 39.27], [3.97, 3.42, 37.69], [3.07, 1.87, 34.68], [3.94, 3.4, 33.08], [3.07, 1.84, 31.49], [1.3, 1.87, 53.38], [0.41, 0.33, 51.79], [1.3, 1.87, 50.21], [0.41, 0.33, 47.17], [1.3, 1.88, 45.59], [0.41, 0.33, 44.0], [1.31, 1.88, 40.86], [0.42, 0.33, 39.27], [1.31, 1.88, 37.69], [0.41, 0.33, 34.68], [1.3, 1.86, 33.09], [0.4, 0.31, 31.52], [3.97, 6.51, 53.38], [3.08, 4.96, 51.79], [3.97, 6.51, 50.21], [3.08, 4.97, 47.17], [3.97, 6.51, 45.59], [3.08, 4.97, 44.0], [3.97, 6.51, 40.86], [3.09, 4.96, 39.27], [3.97, 6.51, 37.69], [3.07, 4.96, 34.65], [3.94, 6.5, 33.06], [3.07, 4.94, 31.47], [1.3, 4.96, 53.38], [0.41, 3.42, 51.79], [1.3, 4.96, 50.21], [0.41, 3.42, 47.17], [1.3, 4.97, 45.59], [0.41, 3.42, 44.0], [1.31, 4.96, 40.86], [0.42, 3.42, 39.27], [1.31, 4.96, 37.69], [0.4, 3.41, 34.65], [1.29, 4.95, 33.07], [0.4, 3.39, 31.51], [3.97, 9.6, 53.38], [3.08, 8.05, 51.79], [3.97, 9.6, 50.21], [3.08, 8.06, 47.17], [3.97, 9.6, 45.59], [3.08, 8.06, 44.0], [3.97, 9.6, 40.86], [3.09, 8.05, 39.27], [3.97, 9.6, 37.69], [3.07, 8.05, 34.65], [3.95, 9.6, 33.08], [3.07, 8.06, 31.47], [1.3, 8.05, 53.38], [0.41, 6.51, 51.79], [1.3, 8.05, 50.21], [0.41, 6.51, 47.17], [1.3, 8.05, 45.59], [0.41, 6.51, 44.0], [1.31, 8.05, 40.86], [0.42, 6.51, 39.27], [1.31, 8.05, 37.69], [0.39, 6.51, 34.64], [1.29, 8.05, 33.06], [0.39, 6.5, 31.48], [1.3, 11.14, 53.38], [0.41, 9.6, 51.79], [1.3, 11.14, 50.21], [0.41, 9.6, 47.17], [1.3, 11.14, 45.59], [0.41, 9.6, 44.0], [1.31, 11.14, 40.86], [0.42, 9.6, 39.27], [1.31, 11.14, 37.69], [0.4, 9.58, 34.66], [1.3, 11.13, 33.09], [0.4, 9.61, 31.5]], "relaxed_positions_A": [[4.66, 6.99, 7.1], [3.1, 1.36, 7.37], [4.44, 3.32, 7.56], [1.51, 3.15, 7.39], [2.91, 5.23, 7.62], [0.36, 3.57, 7.95], [0.14, 7.44, 8.07], [1.49, 7.33, 8.19], [4.73, 0.46, 9.08], [0.6, 4.43, 9.1], [3.78, 5.24, 9.93], [5.13, 5.14, 10.05], [4.94, 1.27, 10.22], [2.41, 7.31, 10.65], [3.79, 1.73, 10.78], [0.82, 1.46, 10.79], [2.19, 3.53, 10.99], [0.54, 5.65, 11.08], [3.18, 7.28, 13.0], [4.85, 1.72, 13.1], [3.49, 3.8, 13.25], [1.13, 3.5, 13.33], [5.09, 5.65, 13.43], [2.3, 3.96, 13.87], [2.42, 0.1, 14.0], [1.07, 0.01, 14.14], [3.22, 0.87, 14.92], [2.12, 4.72, 15.05], [4.26, 5.58, 15.84], [2.92, 5.49, 15.98], [3.04, 1.63, 16.11], [0.24, 7.67, 16.54], [4.2, 2.08, 16.65], [1.85, 1.79, 16.72], [0.48, 3.87, 16.88], [2.16, 6.03, 16.97], [4.83, 7.64, 18.91], [3.15, 2.08, 19.0], [4.52, 4.15, 19.15], [1.54, 3.86, 19.23], [2.91, 6.0, 19.33], [0.37, 4.31, 19.77], [0.25, 0.46, 19.9], [1.6, 0.37, 20.04], [4.78, 1.22, 20.82], [0.55, 5.08, 20.95], [3.74, 5.93, 21.74], [5.09, 5.84, 21.88], [4.96, 1.99, 22.01], [2.43, 0.3, 22.45], [3.8, 2.44, 22.55], [0.82, 2.15, 22.63], [2.19, 4.23, 22.78], [0.51, 6.38, 22.87], [3.2, 0.29, 24.8], [4.86, 2.43, 24.9], [3.49, 4.5, 25.05], [1.13, 4.23, 25.11], [5.08, 6.37, 25.24], [2.29, 4.69, 25.65], [2.45, 0.81, 25.81], [1.1, 0.73, 25.93], [3.26, 1.53, 26.76], [2.1, 5.48, 26.8], [4.22, 6.33, 27.67], [2.86, 6.22, 27.8], [3.02, 2.38, 27.91], [0.23, 0.73, 28.26], [4.18, 2.83, 28.45], [1.77, 2.6, 28.35], [0.46, 4.6, 28.53], [2.05, 6.69, 28.77], [4.66, 14.72, 7.1], [3.1, 9.08, 7.37], [4.44, 11.05, 7.56], [1.51, 10.87, 7.39], [2.91, 12.95, 7.62], [0.36, 11.29, 7.95], [0.14, 15.16, 8.07], [1.49, 15.05, 8.19], [4.73, 8.19, 9.08], [0.6, 12.16, 9.1], [3.78, 12.96, 9.93], [5.13, 12.86, 10.05], [4.94, 8.99, 10.22], [2.41, 15.03, 10.65], [3.79, 9.45, 10.78], [0.82, 9.18, 10.79], [2.19, 11.25, 10.99], [0.54, 13.37, 11.08], [3.18, 15.01, 13.0], [4.85, 9.44, 13.1], [3.49, 11.52, 13.25], [1.13, 11.23, 13.33], [5.09, 13.37, 13.43], [2.3, 11.68, 13.87], [2.42, 7.82, 14.0], [1.07, 7.73, 14.14], [3.22, 8.59, 14.92], [2.12, 12.44, 15.05], [4.26, 13.3, 15.84], [2.92, 13.21, 15.98], [3.04, 9.35, 16.11], [0.24, 15.39, 16.54], [4.2, 9.81, 16.65], [1.85, 9.52, 16.72], [0.48, 11.59, 16.88], [2.16, 13.75, 16.97], [4.83, 15.36, 18.91], [3.15, 9.8, 19.0], [4.52, 11.87, 19.15], [1.54, 11.58, 19.23], [2.91, 13.72, 19.33], [0.37, 12.04, 19.77], [0.25, 8.18, 19.9], [1.6, 8.09, 20.04], [4.78, 8.95, 20.82], [0.55, 12.8, 20.95], [3.74, 13.66, 21.74], [5.09, 13.57, 21.88], [4.96, 9.71, 22.01], [2.43, 8.02, 22.45], [3.8, 10.16, 22.55], [0.82, 9.87, 22.63], [2.19, 11.95, 22.78], [0.51, 14.11, 22.87], [3.18, 8.01, 24.79], [4.85, 10.13, 24.9], [3.49, 12.21, 25.05], [1.13, 11.93, 25.11], [5.08, 14.1, 25.22], [2.29, 12.41, 25.64], [2.45, 8.52, 25.82], [1.1, 8.44, 25.95], [3.26, 9.22, 26.77], [2.08, 13.23, 26.76], [4.18, 14.07, 27.67], [2.82, 13.97, 27.78], [3.04, 10.08, 27.92], [0.26, 8.43, 28.3], [4.2, 10.51, 28.46], [1.79, 10.32, 28.34], [0.44, 12.3, 28.43], [1.99, 14.44, 28.73], [3.96, 12.67, 53.46], [3.07, 11.12, 51.88], [3.96, 12.67, 50.29], [3.07, 11.13, 47.25], [3.96, 12.67, 45.67], [3.07, 11.13, 44.09], [3.96, 12.67, 40.94], [3.08, 11.12, 39.36], [3.96, 12.67, 37.77], [3.08, 11.11, 34.67], [3.96, 12.67, 33.1], [3.08, 11.14, 31.49], [3.96, 0.31, 53.46], [3.07, 14.21, 51.88], [3.96, 0.31, 50.29], [3.07, 14.22, 47.25], [3.96, 0.31, 45.67], [3.07, 14.22, 44.09], [3.96, 0.31, 40.94], [3.08, 14.21, 39.36], [3.96, 0.31, 37.77], [3.08, 14.22, 34.68], [3.96, 0.31, 33.09], [3.09, 14.21, 31.5], [1.29, 14.21, 53.46], [0.4, 12.67, 51.88], [1.29, 14.21, 50.29], [0.4, 12.67, 47.25], [1.29, 14.21, 45.67], [0.4, 12.67, 44.09], [1.3, 14.21, 40.94], [0.41, 12.67, 39.36], [1.3, 14.21, 37.77], [0.42, 12.66, 34.67], [1.31, 14.22, 33.09], [0.41, 12.68, 31.52], [3.96, 3.4, 53.46], [3.07, 1.86, 51.88], [3.96, 3.4, 50.29], [3.07, 1.86, 47.25], [3.96, 3.4, 45.67], [3.07, 1.86, 44.09], [3.96, 3.4, 40.94], [3.08, 1.86, 39.36], [3.96, 3.4, 37.77], [3.08, 1.87, 34.66], [3.96, 3.4, 33.06], [3.08, 1.84, 31.47], [1.29, 1.86, 53.46], [0.4, 0.31, 51.88], [1.29, 1.86, 50.29], [0.4, 0.31, 47.25], [1.29, 1.86, 45.67], [0.4, 0.32, 44.09], [1.3, 1.86, 40.94], [0.41, 0.31, 39.36], [1.3, 1.86, 37.77], [0.41, 0.32, 34.66], [1.31, 1.86, 33.07], [0.41, 0.3, 31.5], [3.96, 6.49, 53.46], [3.07, 4.94, 51.88], [3.96, 6.49, 50.29], [3.07, 4.95, 47.25], [3.96, 6.49, 45.67], [3.07, 4.95, 44.09], [3.96, 6.49, 40.94], [3.08, 4.95, 39.36], [3.96, 6.49, 37.77], [3.07, 4.95, 34.63], [3.95, 6.49, 33.04], [3.08, 4.94, 31.45], [1.29, 4.95, 53.46], [0.4, 3.4, 51.88], [1.29, 4.95, 50.29], [0.4, 3.4, 47.25], [1.29, 4.95, 45.67], [0.4, 3.4, 44.09], [1.3, 4.95, 40.94], [0.41, 3.4, 39.36], [1.3, 4.95, 37.77], [0.41, 3.41, 34.64], [1.3, 4.95, 33.04], [0.4, 3.38, 31.48], [3.96, 9.58, 53.46], [3.07, 8.03, 51.88], [3.96, 9.58, 50.29], [3.07, 8.04, 47.25], [3.96, 9.58, 45.67], [3.07, 8.04, 44.09], [3.96, 9.58, 40.94], [3.08, 8.04, 39.36], [3.96, 9.58, 37.77], [3.07, 8.03, 34.64], [3.96, 9.58, 33.06], [3.08, 8.05, 31.45], [1.29, 8.04, 53.46], [0.4, 6.49, 51.88], [1.29, 8.04, 50.29], [0.4, 6.49, 47.25], [1.29, 8.04, 45.67], [0.4, 6.49, 44.09], [1.3, 8.04, 40.94], [0.41, 6.49, 39.36], [1.3, 8.04, 37.77], [0.4, 6.49, 34.62], [1.3, 8.04, 33.04], [0.4, 6.49, 31.46], [1.29, 11.12, 53.46], [0.4, 9.58, 51.88], [1.29, 11.12, 50.29], [0.4, 9.58, 47.25], [1.29, 11.13, 45.67], [0.4, 9.58, 44.09], [1.3, 11.12, 40.94], [0.41, 9.58, 39.36], [1.3, 11.12, 37.77], [0.41, 9.56, 34.64], [1.31, 11.12, 33.08], [0.4, 9.59, 31.48]], "largest_force_eV_per_A": 0.06}, "run_times": ["structure search with the learned potential PET-MAD and D3 (264 atoms): 759 s on 16 vCPUs (AMD EPYC).", "r²SCAN+rVV10 potentials and edges of a bulk crystal in our DFT code, 2 runs (6 to 36 atoms): 5 to 8 s each on 16 vCPUs (AMD EPYC, Intel Xeon).", "HSE06 band edges of a bulk crystal in our DFT code (36 atoms): 28 s on 60 vCPUs (AMD EPYC).", "HSE06 band edges of a bulk crystal in our DFT code (6 atoms): 6 s on 16 vCPUs (AMD EPYC).", "r²SCAN+rVV10 relaxation of a slab in our DFT code, 4 runs (120 to 264 atoms): 165 to 4,178 s each on 16 vCPUs (Intel Xeon).", "r²SCAN+rVV10 single point of a slab in our DFT code, 3 runs (120 to 264 atoms): 86 to 651 s each on 16 vCPUs (Intel Xeon)."]}